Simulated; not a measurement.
{"material": "amorphous Si₇₄Ta₂₆ oxide", "family": "silicate, aluminate and oxynitride glasses", "design": {"Al": 0, "Mg": 0, "Sr": 0, "La": 0, "Y": 0, "Sc": 0, "Ta": 26, "Ti": 0, "nitrogen": 0}, "nominal_atomic_percent": {"Si": 23.64, "Ta": 8.31, "O": 68.05}, "method": "One small cell of this glass, which a learned potential quenched from the melt. r²SCAN in the DFT code relaxed the atoms without spin, in a cell whose volume the potential had set, and HSE06 was run on the result. A gap lies between a cell's highest filled and lowest empty levels at Γ, so tail and defect states count. The formation energy is from the elements' crystals and O₂ and N₂ molecules, with no correction. The quench is many orders of magnitude faster than any real melt's, and the glass has no hydrogen or pores, so a deposited film may be denser or lighter. This composition may crystallise or unmix when it is really melted.", "check_against_measurements": "None of these values has been checked against measurements.", "atoms_in_the_cell": {"O": 56, "Si": 18, "Ta": 8}, "shows_crystalline_order": false, "formation_energy_ev_per_atom": -2.93, "r2scan_gap_ev": 4.086, "hse06_gap_ev": 5.262, "relaxation": {"converged": true, "steps": 6, "energy_change_ev": -0.208, "largest_force_left_ev_per_angstrom": 0.045}, "structure_from_the_learned_potential": {"cubic_cell_side_angstrom": 10.883, "positions_angstrom": {"O": [[2.456, 3.76, 6.717], [6.514, 2.416, 0.787], [0.243, 6.612, 2.512], [4.87, 3.309, 2.674], [2.98, 8.944, 9.517], [2.716, 9.812, 6.881], [10.192, 8.727, 10.381], [1.29, 1.51, 6.155], [7.192, 7.047, 4.268], [10.169, 1.301, 2.046], [8.397, 1.371, 10.082], [7.566, 0.428, 7.657], [1.434, 2.333, 1.05], [7.854, 8.826, 8.964], [6.322, 1.499, 4.251], [9.306, 6.473, 0.633], [6.81, 4.404, 4.422], [4.289, 6.842, 10.239], [2.364, 0.62, 10.001], [5.264, 0.06, 2.286], [5.256, 8.813, 6.562], [3.386, 1.409, 7.67], [1.966, 7.625, 0.65], [2.694, 0.117, 1.698], [5.66, 5.188, 8.536], [6.635, 2.898, 9.062], [9.275, 5.437, 4.066], [0.496, 6.227, 10.012], [8.344, 4.052, 10.804], [7.47, 5.38, 2.132], [9.832, 10.512, 8.564], [10.343, 0.368, 4.583], [7.763, 8.805, 6.264], [3.96, 2.108, 0.472], [3.075, 7.241, 5.33], [5.564, 3.329, 6.574], [7.925, 4.133, 7.156], [3.739, 2.058, 5.109], [10.134, 7.856, 7.924], [0.992, 5.169, 4.494], [0.964, 2.322, 3.745], [1.822, 6.268, 7.273], [10.359, 4.699, 7.524], [4.029, 4.763, 4.789], [6.419, 9.641, 4.219], [4.935, 4.472, 0.21], [5.175, 10.323, 8.681], [8.981, 8.982, 3.954], [10.68, 9.241, 1.913], [10.672, 4.027, 2.296], [3.574, 9.544, 3.727], [9.574, 2.201, 7.965], [6.843, 6.214, 10.621], [9.932, 2.888, 5.557], [7.902, 0.089, 2.554], [4.155, 8.877, 1.113]], "Si": [[7.604, 8.576, 4.661], [2.585, 1.304, 0.578], [3.357, 8.05, 10.825], [8.847, 0.916, 8.58], [9.507, 8.967, 8.967], [8.027, 5.521, 0.616], [7.678, 5.569, 3.731], [6.418, 3.904, 7.797], [2.766, 2.185, 6.39], [6.487, 0.165, 3.346], [10.712, 5.298, 3.324], [9.403, 3.476, 6.995], [7.503, 2.691, 10.427], [0.352, 2.499, 2.243], [5.404, 5.668, 10.099], [5.06, 3.102, 1.092], [3.915, 10.061, 2.201], [0.154, 1.767, 5.046]], "Ta": [[0.057, 7.526, 0.821], [2.483, 5.329, 5.606], [9.714, 10.48, 2.922], [5.309, 3.178, 4.594], [6.724, 9.616, 7.668], [3.32, 10.611, 8.594], [3.704, 8.935, 5.541], [0.249, 6.259, 8.23]]}}, "structure_relaxed_by_dft": {"cubic_cell_side_angstrom": 10.883, "positions_angstrom": {"O": [[2.37, 3.736, 6.669], [6.557, 2.386, 0.802], [0.275, 6.555, 2.47], [4.929, 3.274, 2.693], [3.104, 8.963, 9.577], [2.664, 9.758, 6.93], [10.158, 8.718, 10.354], [1.264, 1.457, 6.138], [7.209, 7.031, 4.293], [10.234, 1.251, 2.017], [8.453, 1.393, 10.112], [7.601, 0.485, 7.661], [1.48, 2.349, 1.057], [7.85, 8.892, 8.919], [6.287, 1.455, 4.271], [9.276, 6.515, 0.673], [6.795, 4.403, 4.438], [4.272, 6.788, 10.3], [2.404, 0.626, 10.009], [5.244, 0.041, 2.278], [5.231, 8.95, 6.483], [3.356, 1.385, 7.634], [1.922, 7.663, 0.609], [2.688, 0.095, 1.692], [5.662, 5.174, 8.554], [6.674, 2.884, 9.066], [9.276, 5.427, 4.042], [0.444, 6.255, 9.964], [8.333, 4.08, 10.814], [7.445, 5.384, 2.138], [9.857, 10.546, 8.562], [10.284, 0.387, 4.564], [7.729, 8.869, 6.24], [4.004, 2.082, 0.499], [3.136, 7.212, 5.358], [5.566, 3.304, 6.59], [7.918, 4.13, 7.15], [3.72, 2.063, 5.106], [10.14, 7.897, 7.892], [0.989, 5.147, 4.489], [0.962, 2.308, 3.742], [1.849, 6.27, 7.312], [10.339, 4.732, 7.492], [3.971, 4.711, 4.781], [6.432, 9.608, 4.141], [5.012, 4.435, 0.225], [5.2, 10.392, 8.647], [8.975, 8.993, 3.941], [10.635, 9.2, 1.904], [10.659, 3.99, 2.289], [3.536, 9.601, 3.781], [9.608, 2.242, 7.982], [6.844, 6.244, 10.62], [9.932, 2.894, 5.56], [7.894, 0.127, 2.543], [4.133, 8.801, 1.209]], "Si": [[7.599, 8.567, 4.636], [2.616, 1.296, 0.591], [3.369, 8.018, 10.867], [8.889, 0.962, 8.607], [9.52, 8.999, 8.942], [8.012, 5.543, 0.627], [7.671, 5.555, 3.736], [6.419, 3.893, 7.811], [2.723, 2.164, 6.37], [6.468, 0.15, 3.326], [10.714, 5.264, 3.309], [9.4, 3.498, 6.987], [7.529, 2.704, 10.442], [0.376, 2.479, 2.231], [5.418, 5.652, 10.123], [5.111, 3.074, 1.11], [3.893, 10.042, 2.232], [0.136, 1.765, 5.031]], "Ta": [[0.03, 7.559, 0.843], [2.47, 5.318, 5.62], [9.677, 10.491, 2.91], [5.307, 3.143, 4.606], [6.749, 9.704, 7.641], [3.333, 10.605, 8.594], [3.654, 8.936, 5.559], [0.233, 6.286, 8.192]]}}, "run_times": ["a learned potential's quench at 7 K/ps in LAMMPS, 4 melts to a run, 4 runs (397 to 404 atoms): 2,493 to 3,990 s each on 4 vCPUs (AMD EPYC, Intel Xeon).", "a learned potential's quench of 6 small cells in LAMMPS (78 atoms): 181 s on 4 vCPUs (AMD EPYC).", "r²SCAN relaxation, 6 runs (78 to 82 atoms): 32 to 181 s each on 16 vCPUs (AMD EPYC, Intel Xeon).", "r²SCAN single point, 6 runs (78 to 82 atoms): 8 to 17 s each on 16 vCPUs (Intel Xeon).", "HSE06 single point, 6 runs (78 to 82 atoms): 22 to 65 s each on 16 vCPUs (Intel Xeon)."]}